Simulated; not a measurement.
{"title": "Ordered monolayers of R–SH (R = 1H,1H,2H,2H-perfluorohexyl) on bare rutile SnO₂(110)", "method": "Plane-wave PAW DFT in VASP 6.6.1, at 0 K with no vibrations. rev-vdW-DF2 relaxed the structures, and r²SCAN+rVV10, optB88-vdW and BEEF-vdW are single points on those. The three vdW-DFs use VASP's recommended PAW datasets at 500 eV, and r²SCAN+rVV10 harder ones at 600 eV. The single points have real-space projectors, a dipole correction and on a metal a finer mesh of k-points than the relaxations. Smearing is Gaussian, of 0.15 eV on a metal and otherwise 0.03, and energies are extrapolated to none. At each density, rigid molecules with extended chains were packed from random starts, the learned potential PET-MAD-S with D3 relaxed and varied the best of those, and DFT relaxed the lowest few. The free molecule is the lowest of up to four conformers, with its chain extended. A second search on the potential began from the lowest arrangements of the heads and their protons that it had found with ethyl tails.", "known_errors": "This kind of calculation missed our marks against measured monolayers, each of which was compared at its measured density, or else at the one with the lowest energy per molecule. For 33 layers the change of work function was off by 0.5 to 0.6 eV (69 to 87%, by the functional), mostly too negative, which is about as poor as guessing one value. Only 8 of those were measured from a clean face, and there rev-vdW-DF2 was off by 0.4 eV (56%). The tilts of 22 were off by 23° (109%), mostly too large. The thicknesses of 13 were off by 18%, and the densities of 18 by 19%, both mostly too small. The energies are unchecked. A second, harder search of 55 random layers found a packing over 0.1 eV lower for 3 of them, by up to 0.3 eV (16%). It moved their changes of work function, which depend strongly on the packing, by about 0.14 eV (12%) on average, and by up to 1.6 eV. Finer k-points moved 16 layers' energies by at most 0.02 eV (0.3% on average). The layer is a perfect crystal with at most three molecules in its cell, on a flat face. So small a cell can space the heads unevenly, which overstates a layer's crowding. A real layer has disordered chains, domains and pinholes, and may rebuild the face, as thiolates do on Cu, Ag and Au by binding adatoms. The search started from the stated form of the head, with acidic protons free to move, so another form may be lower. No barrier to forming the layer, or to its falling apart, was calculated. The energies leave out the entropy that a gas loses on binding, and any solvent, so they don't by themselves say which density forms. ", "face": {"name": "bare rutile SnO₂(110)", "made": "The slab was cut from the bulk crystal, with 4 trilayers, of which the lowest 2 are held. Its back is bare and relaxed. It keeps the lattice constants of r²SCAN+rVV10, and was relaxed again in each layer's own cell.", "caveat": "Binding on this face changes with the number of layers. On the bare slab, split water is bound about 0.1 eV (6%) more weakly than with five or six."}, "molecule": {"formula": "C₆H₅F₉S", "smiles": "SCCC(F)(F)C(F)(F)C(F)(F)C(F)(F)F", "R": "1H,1H,2H,2H-perfluorohexyl"}, "equation": "R–SH → RS* + H*", "notation": "* marks what is on the face, and a negative energy is downhill from the clean face and the gas. The H* is on one of the face's anions. A tilt is from the face's normal, and the thickness runs from the clean face's highest atom to each molecule's highest, both other than H, and is averaged over the cell's molecules. The change of work function is that of the vacuum level over the face, against that under the slab. It leaves out band bending.", "layers": [{"molecules_per_nm²": 3.11, "area_per_molecule_Å²": 32.2, "molecules_in_the_cell": 2, "k_points": "2×3", "energy_of_the_equation_per_molecule_eV": {"rev-vdW-DF2": -2.19, "r²SCAN+rVV10": -2.56, "optB88-vdW": -2.53, "BEEF-vdW": -1.81}, "energy_per_area_in_rev-vdW-DF2_eV_per_nm²": -6.8, "change_of_work_function_eV": {"rev-vdW-DF2": 0.06, "r²SCAN+rVV10": 0.09, "optB88-vdW": 0.06, "BEEF-vdW": 0.14}, "tilt_of_each_tail_degrees": [53, 45], "thickness_Å": 7.1, "gauche_bonds_within_the_cell's_tails": 0, "each_molecule's_bonds_to_the_face_Å": ["S–Sn 2.51", "S–Sn 2.51"], "packings_relaxed_with_the_potential": 454, "DFT's_other_packings_above_it_eV_per_molecule": [0.01, 0.03, 0.05]}, {"molecules_per_nm²": 2.33, "area_per_molecule_Å²": 42.9, "molecules_in_the_cell": 1, "k_points": "3×3", "energy_of_the_equation_per_molecule_eV": {"rev-vdW-DF2": -2.33, "r²SCAN+rVV10": -2.65, "optB88-vdW": -2.62, "BEEF-vdW": -2.04}, "energy_per_area_in_rev-vdW-DF2_eV_per_nm²": -5.4, "change_of_work_function_eV": {"rev-vdW-DF2": -0.16, "r²SCAN+rVV10": -0.14, "optB88-vdW": -0.16, "BEEF-vdW": -0.1}, "tilt_of_each_tail_degrees": [60], "thickness_Å": 6.1, "gauche_bonds_within_the_cell's_tails": 0, "each_molecule's_bonds_to_the_face_Å": ["S–Sn 2.49"], "packings_relaxed_with_the_potential": 204, "DFT's_other_packings_above_it_eV_per_molecule": [0.0, 0.08]}, {"molecules_per_nm²": 1.86, "area_per_molecule_Å²": 53.7, "molecules_in_the_cell": 2, "k_points": "1×2", "energy_of_the_equation_per_molecule_eV": {"rev-vdW-DF2": -2.35, "r²SCAN+rVV10": -2.68, "optB88-vdW": -2.63, "BEEF-vdW": -1.99}, "energy_per_area_in_rev-vdW-DF2_eV_per_nm²": -4.4, "change_of_work_function_eV": {"rev-vdW-DF2": -0.57, "r²SCAN+rVV10": -0.56, "optB88-vdW": -0.57, "BEEF-vdW": -0.52}, "tilt_of_each_tail_degrees": [60, 68], "thickness_Å": 6.0, "gauche_bonds_within_the_cell's_tails": 0, "each_molecule's_bonds_to_the_face_Å": ["S–Sn 2.50", "S–Sn 2.50"], "packings_relaxed_with_the_potential": 464, "DFT's_other_packings_above_it_eV_per_molecule": [0.03, 0.05]}], "between_the_densities": {"molecules_per_nm²_with_the_lowest_energy_per_molecule": {"rev-vdW-DF2": 1.86, "r²SCAN+rVV10": 1.86, "optB88-vdW": 1.86, "BEEF-vdW": 2.33}, "one_density_is_within_0.05_eV_of_the_lowest_in_every_method": true, "energy_of_each_added_molecule_eV": {"from 1.86 to 2.33 per nm²": {"rev-vdW-DF2": -2.2, "r²SCAN+rVV10": -2.6, "optB88-vdW": -2.6, "BEEF-vdW": -2.2}, "from 2.33 to 3.11 per nm²": {"rev-vdW-DF2": -1.8, "r²SCAN+rVV10": -2.3, "optB88-vdW": -2.3, "BEEF-vdW": -1.1}}, "note": "An added molecule's energy is a small difference between two layers, which magnifies their errors several times."}, "structure_of_one_layer": {"molecules_per_nm²": 3.11, "cell_Å": [[-9.087, 1.833, 0.0], [1.224, -7.332, 0.0], [0.0, 0.0, 42.0]], "atoms_Å": ["O -4.55 0.92 1.00 held", "Sn -2.62 -1.83 2.57 held", "Sn -2.01 -5.50 2.16 held", "O -2.03 0.10 2.29 held", "O -3.22 -3.77 2.29 held", "O -4.55 0.92 3.62 held", "O -2.62 -1.83 4.56 held", "Sn -4.55 0.92 5.63 held", "Sn -3.93 -2.75 5.90 held", "O -2.76 -4.42 5.74 held", "O -1.26 -6.58 5.75 held", "O -2.62 -1.83 7.17 held", "O -4.53 0.96 7.79", "Sn -2.63 -1.82 9.26", "Sn -2.02 -5.49 9.21", "O -2.07 0.16 9.17", "O -3.20 -3.80 9.27", "O -4.56 0.88 10.51", "O -0.06 0.11 11.27", "Sn -4.58 0.92 12.65", "Sn -3.95 -2.73 12.57", "O -2.80 -4.40 12.49", "O -1.30 -6.52 12.68", "O -2.67 -1.80 13.97", "O -0.70 -4.58 1.00 held", "Sn -0.00 -0.00 2.57 held", "Sn 0.61 -3.67 2.16 held", "O -7.27 -3.56 2.29 held", "O -0.60 -1.94 2.29 held", "O -0.70 -4.58 3.62 held", "O -0.00 0.00 4.56 held", "Sn -0.70 -4.58 5.63 held", "Sn -1.31 -0.92 5.90 held", "O -0.14 -2.59 5.74 held", "O -7.72 -2.91 5.75 held", "O -0.00 -0.00 7.17 held", "O -0.76 -4.58 7.79", "Sn -0.01 0.02 9.24", "Sn 0.58 -3.67 9.04", "O -7.31 -3.50 9.13", "O -0.57 -1.97 9.20", "O -0.66 -4.58 10.52", "O -5.35 -3.63 11.33", "Sn -0.72 -4.52 12.65", "Sn -1.29 -0.83 12.68", "O -0.11 -2.52 12.48", "O -7.70 -2.79 12.77", "O -0.02 0.04 13.97", "O -7.17 -0.92 1.00 held", "Sn -5.24 -3.67 2.57 held", "Sn -5.86 -0.00 2.16 held", "O -4.65 -1.73 2.29 held", "O -5.84 -5.60 2.29 held", "O -7.17 -0.92 3.62 held", "O -5.24 -3.67 4.56 held", "Sn -7.17 -0.92 5.63 held", "Sn -6.56 -4.58 5.90 held", "O -6.61 1.08 5.74 held", "O -5.10 -1.08 5.75 held", "O -5.24 -3.67 7.17 held", "O -7.18 -0.90 7.75", "Sn -5.26 -3.66 9.25", "Sn -5.84 0.02 9.05", "O -4.68 -1.68 9.18", "O -5.81 -5.64 9.20", "O -7.15 -0.95 10.33", "O -2.64 -1.74 11.33", "Sn -7.18 -0.88 12.31", "Sn -6.62 -4.58 12.69", "O -6.66 1.06 12.51", "O -5.18 -1.10 12.60", "O -5.19 -3.69 14.01", "S -2.30 3.22 15.10", "C -0.77 3.99 15.73", "C 0.34 2.98 16.01", "C 0.25 2.40 17.41", "F -1.02 1.92 17.66", "F 0.49 3.38 18.35", "C 1.26 1.25 17.65", "F 0.92 0.21 16.83", "F 2.51 1.69 17.27", "C 1.36 0.72 19.12", "F 0.14 0.25 19.49", "F 1.72 1.72 19.97", "C 2.40 -0.43 19.32", "F 2.32 -0.90 20.58", "F 2.17 -1.45 18.46", "F 3.66 0.01 19.10", "H -0.43 4.77 15.03", "H -1.07 4.53 16.64", "H 1.33 3.46 15.91", "H 0.30 2.14 15.30", "S -5.19 0.90 15.09", "C -3.74 0.50 16.14", "C -3.93 -0.81 16.91", "C -2.76 -0.99 17.87", "F -2.70 0.08 18.73", "F -1.57 -1.03 17.15", "C -2.82 -2.28 18.74", "F -4.04 -2.30 19.36", "F -2.72 -3.36 17.90", "C -1.72 -2.43 19.85", "F -1.82 -1.40 20.73", "F -0.49 -2.41 19.25", "C -1.78 -3.75 20.69", "F -0.80 -3.68 21.63", "F -2.97 -3.88 21.32", "F -1.56 -4.83 19.92", "H -2.84 0.45 15.52", "H -3.62 1.34 16.84", "H -3.98 -1.67 16.23", "H -4.86 -0.79 17.51", "H -2.17 -2.50 14.53", "H -4.73 -4.36 14.59"]}, "run_times": ["rev-vdW-DF2 relaxation of a molecule in VASP, with the learned potential PET-MAD-S choosing the steps (21 atoms): 427 s on 32 vCPUs (AMD EPYC).", "single points of a molecule in VASP, in rev-vdW-DF2, optB88-vdW, BEEF-vdW (21 atoms): 1,040 s on 32 vCPUs (AMD EPYC).", "single points of a molecule in VASP, in r²SCAN+rVV10 (21 atoms): 209 s on 32 vCPUs (AMD EPYC).", "search over packings with the learned potential PET-MAD-S and D3, 12 runs (90 to 162 atoms): 768 to 1,264 s each on 32 vCPUs (AMD EPYC, Intel Xeon).", "rev-vdW-DF2 relaxation in VASP, with the learned potential PET-MAD-S choosing the steps, 17 runs (69 to 162 atoms): 555 to 2,356 s each on 32 vCPUs (AMD EPYC, Intel Xeon).", "single points in VASP, in rev-vdW-DF2, optB88-vdW, BEEF-vdW, 5 runs (69 to 162 atoms): 956 to 2,035 s each on 32 vCPUs (AMD EPYC, Intel Xeon).", "single points in VASP, in r²SCAN+rVV10, 6 runs (48 to 162 atoms): 1,179 to 3,890 s each on 32 vCPUs (AMD EPYC, Intel Xeon).", "single points in VASP, in rev-vdW-DF2, with spin, 3 runs (69 to 162 atoms): 600 to 1,367 s each on 32 vCPUs (AMD EPYC, Intel Xeon).", "search over packings with the learned potential PET-MAD-S and D3, 6 runs (57 to 69 atoms): 161 to 601 s each on 16 vCPUs (AMD EPYC, Intel Xeon).", "rev-vdW-DF2 relaxation in VASP, with the learned potential PET-MAD-S choosing the steps, 3 runs (48 atoms): 710 to 1,593 s each on 16 vCPUs (AMD EPYC).", "single points in VASP, in rev-vdW-DF2, optB88-vdW, BEEF-vdW (48 atoms): 1,144 s on 16 vCPUs (AMD EPYC)."]}